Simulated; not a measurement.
{"formula": "Fr3NaLi2(BO3)2", "space_group": "P-1", "property": "orbital make-up of the electronic states", "method": {"name": "r²SCAN, with Löwdin's projections of the states", "program": "our DFT code", "known_error": "In our tests on 61 crystals, our DFT code and VASP agreed within 0.05 eV on a centre and 1 point on a share nine times in ten, but another choice of orbitals often changes a share by 10 to 60% of itself, and typically moves a centre by 0.1 eV, or by 0.3 for an early metal's d and 0.7 for a metal's p."}, "notes": ["Our DFT code projects the states on free atoms' orbitals, made orthogonal by Löwdin's method, and our own script averages over energy, so counts and shares are approximate.", "A shell's centre is the mean energy of the middle 80% of its filled states, over all its element's atoms, and its marks are the means around their 10% and 90% points. Its count includes its share of the bonds, so a formally empty shell has one too.", "What a shell has below the lowest energy that is counted, as in the 2s bands of N, O and F, is left out, so its count can be short.", "Energies are from the valence-band top, and states are counted down to −12 eV. A shell may have gaps between its marks, so its centre is a mean and needn't be a level. Weight in a distant band can pull a mark far out, and the centre too.", "The shares of the highest filled and the lowest empty state are means over any states that are degenerate with them. Those within 0.3 eV can differ, since a flatter band nearby can outweigh that state.", "The values leave out spin–orbit coupling.", "The remaining notes are on the crystal's structure and ground state.", "Nearly all the compounds of Fr from which the hull is built are copies of like elements' compounds, so a missing competing phase is likelier than usual.", "The gap in r²SCAN is typically 20 to 30% too narrow, by our tests."], "caution": "Some of these results are doubtful; see the notes after them.", "structure": {"cell": {"a": 6.758, "b": 7.441, "c": 10.541, "alpha": 96.89, "beta": 101.1, "gamma": 104.71}, "sites": [["Fr", "2i", 0.151, 0.2685, 0.4257], ["Fr", "2i", 0.2857, 0.7762, 0.3634], ["Fr", "2i", 0.3189, 0.697, 0.0126], ["Na", "2i", 0.1733, 0.1723, 0.0799], ["Li", "2i", 0.2783, 0.399, 0.7441], ["Li", "2i", 0.2991, 0.9083, 0.742], ["B", "2i", 0.1546, 0.1295, 0.8149], ["B", "2i", 0.4674, 0.6871, 0.7268], ["O", "2i", 0.1256, 0.2935, 0.8735], ["O", "2i", 0.1493, 0.9739, 0.8748], ["O", "2i", 0.2055, 0.1242, 0.6915], ["O", "2i", 0.2517, 0.6291, 0.6711], ["O", "2i", 0.4278, 0.1219, 0.2498], ["O", "2i", 0.4325, 0.4449, 0.2348]], "relaxed_in": "r²SCAN", "starting_structure": "a guess, made by putting other elements into another crystal's structure, with its cell estimated from like compounds, by learned potentials and a fit to DFT's volumes"}, "values": {"filled_shells": {"B 2p": {"electrons_per_atom": 1.1, "centre_eV": -3.53, "lower_mark_eV": -5.4, "upper_mark_eV": -3.1}, "O 2p": {"electrons_per_atom": 5.2, "centre_eV": -1.97, "lower_mark_eV": -4.5, "upper_mark_eV": -0.4}}, "shares_within_0.3_eV_of_the_valence_band_top_percent": {"O 2p": 97, "the rest": 3}, "shares_within_0.3_eV_of_the_conduction_band_bottom_percent": {"O 2p": 2, "the rest": 98}, "shares_of_the_highest_filled_state_percent": {"O 2p": 98, "the rest": 2}, "shares_of_the_lowest_empty_state_percent": {"O 2p": 1, "the rest": 99}}, "ground_state": {"method": "r²SCAN", "program": "our DFT code", "energy_above_hull_meV_per_atom": 0, "magnetic_order": "none"}, "notes_on_the_results": {"notes": ["The rest of the states lies in shells that aren't named, such as most elements' outer s, or in no orbital, as between the atoms. At the conduction-band bottom it is so large that the named shells are a poor description. Most metals' empty p shells aren't projected on, so their neighbours' counts and shares take in part of that weight."]}, "run_times": {"this_property": ["Our DFT code, r²SCAN single point with density of states (28 atoms, 48 k-points, 432-point k-mesh for the density of states): 4.6 min on 16 vCPUs (Intel Xeon)."]}}